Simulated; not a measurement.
{"formula": "FrCrTe2", "space_group": "R3m", "property": "magnetic ground state among collinear orders", "method": {"name": "r²SCAN+rVV10", "program": "dft", "known_error": "On insulators without a U in our tests, it told rightly whether a magnet has a net moment or is an antiferromagnet in 124 of 135, missed measured ordered moments by 0.4 μB on average, and gave an order to 9 of 22 that really have none."}, "notes": ["The moments are spins alone, and a site's is that within a sphere whose radius is about 0.4 of its atom's shortest bond.", "A label such as Te1 counts that element's sites, in the structure's order.", "The values with spin–orbit coupling rest on a further run, with no atom moved and the spins started along c. All the others leave it out.", "Nearly all the compounds of Fr from which the hull is built are copies of like elements' compounds, so a missing competing phase is likelier than usual.", "Without a U, the gap in r²SCAN+rVV10 of a compound with moments on an open d shell can be several times too narrow.", "With spin–orbit coupling a gap in r²SCAN+rVV10 is usually too narrow, so it needn't be nearer the real one than the gap without."], "caution": "Some of these results are doubtful; see the notes after them.", "structure": {"cell": {"a": 4.174, "c": 26.199}, "sites": [["Fr", "3a", 0, 0, 0], ["Cr", "3a", 0, 0, 0.1679], ["Te", "3a", 0, 0, 0.5552], ["Te", "3a", 0, 0, 0.7801]], "relaxed_in": "r²SCAN+rVV10", "starting_structure": "a guess, made by putting other elements into another crystal's structure, with its cell estimated from like compounds, by learned potentials and a fit to DFT's volumes"}, "values": {"magnetic_order": "antiferromagnetic", "kind_of_order_is_decided_in_this_method": false, "net_moment_μB_per_formula_unit": 0.0, "site_moments_μB": {"Cr": [3.26, -3.26], "Te1": [0.15, -0.15], "Te2": [0.16, -0.16]}, "with_spin_orbit": {"sizes_of_spin_moments_μB": {"Cr": 3.27, "Te": 0.16}}, "without_it_on_the_same_k_points": {"sizes_of_spin_moments_μB": {"Cr": 3.27, "Te": 0.16}}, "list_of_orders": [{"order": "the ground state's order (spins opposed in none of the Cr–Cr pairs at 4.17 Å, none at 7.23 Å and all at 9.06 Å)", "energy_meV_per_magnetic_atom": -1.0}, {"order": "spins opposed in none of the Cr–Cr pairs at 4.17 Å, none at 7.23 Å and half at 9.06 Å", "energy_meV_per_magnetic_atom": -0.3}, {"order": "parallel spins", "energy_meV_per_magnetic_atom": 0}, {"order": "spins opposed in 1/3 of the Cr–Cr pairs at 4.17 Å, 2/3 at 7.23 Å and 5/6 at 9.06 Å", "energy_meV_per_magnetic_atom": 33}]}, "ground_state": {"method": "r²SCAN+rVV10", "program": "dft", "energy_above_hull_meV_per_atom": 0}, "notes_on_the_results": {"notes": ["By their coarse meshes of k-points, the list's energies can be several meV off.", "The magnetic order is undecided, since the lowest states are too close to rank with confidence. One of them has a net moment of 3.0 μB per formula unit, and the values are for another. Spins are parallel out to 8.35 Å, and opposed in all of the Cr–Cr pairs at 9.06 Å and in all at 9.97 Å. The spins form alternating (001) layers, 8.7 Å apart.", "This is the lowest state found from seven collinear starts. The list's distances and energies, per Cr, are from rougher runs with fewer k-points, on the structure relaxed from parallel spins. With the full k-points, and relaxed only where that promised a gain, this state lies 0.6 meV per Cr below parallel spins. Relaxing this order promised next to no gain, so its structure is the one to which the parallel start relaxed. The gap depends on the order: in r²SCAN+rVV10 and on the same k-points, another state, with a net moment of 3.0 μB per formula unit, has a gap that is 0.10 eV narrower. The list leaves out further states, from +75 up."]}}